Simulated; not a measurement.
{"property": "local vibrational modes of a defect", "host": "rock-salt MgO", "formula": "MgO", "defect": "B on a site of Mg paired with a vacancy of O", "symbol": "B_Mg–v_O", "charge": "+3", "space_group_of_the_host": "Fm-3m", "series": ["Local modes of B on a site of Mg paired with another defect, in rock-salt MgO", "Local modes of B_Mg–v_O in rock-salt MgO, by charge", "Local modes of B_Mg–v_O(+3) across hosts"], "method": "Every value is calculated by DFT, and not measured, in the plane-wave PAW program VASP 6.6.1, and is in the meta-GGA r²SCAN unless it's under another method's name. The cell has 78 sites, on the lattice of r²SCAN in our DFT code, with one mean-value k-point, a cutoff of 500 eV and the PAW files B_GW, Mg and O_GW_new. Its charge has a uniform background, and its forces no correction for that. Each run began with a rough one in PBEsol, from neutral atoms, whose mismatch in charge can set off a BRMIX warning there. The form and spin that it starts from were the lowest at this charge in HSE06, in a search of many sites, shapes and spins in our DFT code, on an earlier build, in which this charge is stable for some Fermi levels. That leaves out states whose carrier spreads into the host's bands. Such a search misses a lower form in about 4% of cases. r²SCAN relaxed that start, and moved the light atom (B#1) by ±0.02 Å along three axes. The other force constants began as the perfect supercell's in r²SCAN, with guessed springs for new bonds. Those that a local mode needs were then calculated, by further moves along it, until at least 95% of it lay along calculated moves. That analysis is by our own code. To compare methods, the screened hybrid HSE06 and the GGAs PBEsol and RPBE were each set to relax the defect in that cell, and to move it there along the highest of those modes, up to three (only the highest of a degenerate set), allowing for a small change in their shape. As a check, r²SCAN did the same in a larger cell, of 160 sites. All keep that one lattice. Each method's own would change its values. There is no dispersion term, spin–orbit coupling, temperature or zero-point expansion of the lattice.", "lab_check": "For modes of heavier atoms, r²SCAN passed a check against 45 measured lines in semiconductors, with none in an oxide. It found no mode for one. Its harmonic values of the rest were 2.0% off on average and 9% at worst, and its changes between defects in one host were 8% off, with the right sign in 269 of the 270 that were over 3%. HSE06 was about 2% off, and PBEsol and RPBE 3 to 4% too low. Over both H and heavier atoms, 45 isotope shifts were 4.6% off. Most of the measured lines were read in abstracts, reviews and tables, and no mode in a gap of the host's bands was among them.", "known_error": "In 95 defects in oxides, nitrides and other crystals with wide gaps, a cell of about twice this size changed local modes by 0.5% on average and 2.6% at most, but for one that relaxed otherwise. A 2×2×2 k-mesh changed those of about 120 defects by 0.2% on average and 3% at most. Harder PAW files at 950 eV changed 115 defects' modes by 0.5% on average and 7% at most. Moving every atom changed three defects' by at most 0.2%. A mode near a band's edge can count as local in one cell and not in another, and one can be missed if it's weakly localised, above all in a gap, or if it lies mostly on a displaced neighbour. Under 1,000 cm⁻¹ HSE06's values, which come from its forces, are now and then rough. ", "definitions": "A local mode here lies outside the perfect crystal's phonon bands (over 1% above their top, or in a gap and 2.5% clear of them), and has at least 30% of its kinetic energy on the light atoms and their neighbours. The defect's other atoms may have modes of their own, which are given apart, and only where they were calculated and lie over 2% above the bands. The point group is that of the atoms within about 3 Å of the defect, to 0.05 Å. Modes that it makes degenerate are given as one, at their mean, since the cell's shape and its k-points can split them, and can lower the point group too. Wavenumbers are harmonic unless they're called anharmonic, and are for each element's commonest isotope. Whether a mode shows in infrared absorption or Raman scattering isn't calculated. A light atom's force constants and own wavenumbers are with every other atom held, along its three principal axes, and aren't lines of a spectrum. Its quartiles are those of the wavenumbers among which its kinetic energy along that axis is shared once all atoms move. Inside the host's bands these are rough, since they rest mostly on the perfect crystal's force constants, and are no sharp lines. A small v is a vacancy.", "structure_in_r²SCAN": {"shape": "One B lies 0.89 Å from a 6-fold site of Mg, with 3 O at 1.40 to 1.41 Å and 3 Mg at 2.44 to 2.45 Å. A 6-fold site of O is empty, 2.71 Å from the B.", "point_group": "Cs", "atoms_Å": {"B#1": "0.000 0.000 0.000", "O#2": "-0.426 -0.424 1.264", "O#3": "1.229 -0.462 -0.505", "O#4": "-0.455 1.233 -0.504", "Mg#5": "1.681 1.691 -0.526", "Mg#6": "-0.527 1.689 1.689", "Mg#7": "1.694 -0.539 1.687"}, "largest_force_left_eV/Å": 0.009}, "electrons_in_r²SCAN": {"net_spin_μB": 0, "least_gap_within_one_spin_at_the_k_point_eV": 3.67, "energies_of_other_net_spins_above_it_unrelaxed_eV": {"2 μB": 3.7}}, "top_of_the_host's_phonon_bands_in_r²SCAN": "703 cm⁻¹, from the force constants of a perfect cell of 160 sites. Those lack the long-range field of the longest longitudinal optical waves, which may lie higher, or in a gap. Without that field a gap among the optical bands can also close, and a mode in it then isn't listed.", "local_modes": [{"r²SCAN_wavenumber_cm⁻¹": 1175, "degeneracy": 1, "lies": "67% above the host's phonon bands", "motion": "It mainly stretches O#2–B#1.", "shares_of_its_kinetic_energy": {"B#1": 0.74, "O#2": 0.15, "O#3": 0.04, "O#4": 0.04}, "moves_for_a_longest_of_1": {"B#1": "0.38 0.36 -0.85", "O#2": "-0.13 -0.13 0.33", "O#3": "-0.15 0.03 0.12", "O#4": "0.02 -0.14 0.12"}, "changes_of_bonds_with_those_moves": {"B#1–O#2": 1.37, "B#1–O#3": -0.7, "B#1–O#4": -0.66, "B#1–Mg#5": -0.73, "B#1–Mg#6": 0.45, "B#1–Mg#7": 0.43}, "direction_of_B#1's_move": "24° from a ⟨111⟩ direction", "isotopes_in_r²SCAN": [{"change": "¹⁰B in place of ¹¹B at B#1", "wavenumber_cm⁻¹": 1218, "shift_cm⁻¹": 42.9}, {"change": "¹⁸O in place of ¹⁶O at O#2", "wavenumber_cm⁻¹": 1166, "shift_cm⁻¹": -9.6}], "by_method_cm⁻¹": {"r²SCAN": 1175, "HSE06": 1208, "PBEsol": 1164, "RPBE": 1153, "r²SCAN in the larger cell": 1189}, "methods'_range_as_%_of_their_mean": 4.7}, {"r²SCAN_wavenumber_cm⁻¹": 1142, "degeneracy": 1, "lies": "63% above the host's phonon bands", "shares_of_its_kinetic_energy": {"B#1": 0.73, "O#4": 0.12, "O#3": 0.11}, "moves_for_a_longest_of_1": {"B#1": "0.70 -0.72 0.01", "O#2": "-0.05 0.06 -0.01", "O#3": "-0.27 0.15 0.10", "O#4": "-0.15 0.28 -0.10"}, "changes_of_bonds_with_those_moves": {"B#1–O#3": -1.16, "B#1–O#4": 1.18, "B#1–Mg#6": 0.67, "B#1–Mg#7": -0.68}, "direction_of_B#1's_move": "1° from a ⟨110⟩ direction", "isotopes_in_r²SCAN": [{"change": "¹⁰B in place of ¹¹B at B#1", "wavenumber_cm⁻¹": 1183, "shift_cm⁻¹": 41.1}], "by_method_cm⁻¹": {"r²SCAN": 1142, "HSE06": 1178, "PBEsol": 1131, "RPBE": 1121, "r²SCAN in the larger cell": 1151}, "methods'_range_as_%_of_their_mean": 5.0}, {"r²SCAN_wavenumber_cm⁻¹": 866, "degeneracy": 1, "lies": "23% above the host's phonon bands", "motion": "It's mostly a motion of other atoms, with under a tenth of its kinetic energy on B#1.", "shares_of_its_kinetic_energy": {"O#3": 0.33, "O#4": 0.33, "O#2": 0.29, "B#1": 0.03}, "moves_for_a_longest_of_1": {"B#1": "-0.24 -0.24 -0.20", "O#2": "-0.30 -0.30 0.84", "O#3": "0.85 -0.37 -0.37", "O#4": "-0.36 0.85 -0.37"}, "changes_of_bonds_with_those_moves": {"B#1–O#2": 0.98, "B#1–O#3": 1.06, "B#1–O#4": 1.06, "B#1–Mg#5": 0.25, "B#1–Mg#6": 0.22, "B#1–Mg#7": 0.21}, "isotopes_in_r²SCAN": [{"change": "¹⁰B in place of ¹¹B at B#1", "wavenumber_cm⁻¹": 868, "shift_cm⁻¹": 1.8}], "by_method_cm⁻¹": {"r²SCAN": 866, "HSE06": 885, "PBEsol": 848, "RPBE": 847, "r²SCAN in the larger cell": 871}, "methods'_range_as_%_of_their_mean": 4.4}, {"r²SCAN_wavenumber_cm⁻¹": 755, "degeneracy": 1, "lies": "7% above the host's phonon bands", "shares_of_its_kinetic_energy": {"B#1": 0.59, "O#2": 0.08, "O#3": 0.07, "O#4": 0.07}, "moves_for_a_longest_of_1": {"B#1": "-0.60 -0.59 -0.54", "O#2": "0.22 0.22 0.04", "O#3": "0.07 0.21 0.19", "O#4": "0.21 0.07 0.19", "Mg#5": "0.07 0.06 -0.07", "Mg#6": "-0.07 0.06 0.06", "Mg#7": "0.06 -0.07 0.06"}, "changes_of_bonds_with_those_moves": {"B#1–Mg#5": 0.81, "B#1–Mg#6": 0.75, "B#1–Mg#7": 0.75}, "direction_of_B#1's_move": "3° from a ⟨111⟩ direction", "isotopes_in_r²SCAN": [{"change": "¹⁰B in place of ¹¹B at B#1", "wavenumber_cm⁻¹": 777, "shift_cm⁻¹": 22.2}]}], "light_atoms_in_r²SCAN": [{"atom": "B#1", "neighbours_Å": {"O#2": 1.399, "O#3": 1.407, "O#4": 1.407, "Mg#5": 2.442, "Mg#6": 2.446, "Mg#7": 2.451}, "principal_axes": [{"axis": "0.37 0.35 -0.86", "force_constant_eV/Å²": 43.2, "own_wavenumber_cm⁻¹": 1034, "quartiles_cm⁻¹": [680, 1180, 1180]}, {"axis": "0.70 -0.72 0.01", "force_constant_eV/Å²": 40.3, "own_wavenumber_cm⁻¹": 998, "quartiles_cm⁻¹": [610, 1140, 1140]}, {"axis": "-0.61 -0.60 -0.51", "force_constant_eV/Å²": 17.4, "own_wavenumber_cm⁻¹": 655, "quartiles_cm⁻¹": [480, 760, 760]}]}], "bonds_by_method_Å": {"mean from B#1 to O#2, O#3 and O#4": {"r²SCAN": 1.405, "HSE06": 1.398, "PBEsol": 1.41, "RPBE": 1.414, "r²SCAN in the larger cell": 1.402}}, "host_crystal": {"primitive_cell_Å": ["2.1019 -2.1019 0.0000", "-2.1019 0.0000 -2.1019", "2.1019 2.1019 0.0000"], "supercell_matrices": {"78 sites": [[-1, 3, 1], [1, 3, 4], [4, 3, 2]]}}, "run_times": ["r²SCAN relaxation, force constants and local modes, in VASP, in the small cell (77 atoms): 2,303 s on 16 vCPUs (AMD EPYC).", "HSE06 relaxation and displacements, in VASP, in the small cell (77 atoms): 825 s on 32 vCPUs (AMD EPYC).", "PBEsol relaxation and displacements, in VASP, in the small cell (77 atoms): 322 s on 16 vCPUs (AMD EPYC).", "RPBE relaxation and displacements, in VASP, in the small cell (77 atoms): 280 s on 16 vCPUs (AMD EPYC).", "r²SCAN relaxation and displacements, in VASP, in the main cell (159 atoms): 2,956 s on 16 vCPUs (Intel Xeon).", "r²SCAN single point at another spin, in VASP, in the small cell (77 atoms): 130 s on 16 vCPUs (AMD EPYC)."]}